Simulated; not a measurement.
{"formula": "Gd4Zn3Si5", "space_group": "Pmm2", "property": "magnetic ground state among collinear orders", "method": {"name": "r²SCAN", "program": "dft", "known_error": "On compounds whose moments are Gd's in our tests, it told rightly whether a magnet has a net moment or is an antiferromagnet in 74 of 88, and gave a net moment to 14 of the 68 antiferromagnets. Its competing phases and elements may have used any of our builds. Put on one zero, their energies agreed within 0.13 meV per atom in nine of ten, but about one magnetic run in fifty ended in another state."}, "notes": ["The moments are spins alone, and a site's is that within a sphere whose radius is about 0.4 of its atom's shortest bond.", "A label such as Gd1 counts that element's sites, in the structure's order.", "r²SCAN can choose the wrong magnetic order in a metal."], "caution": "Some of these results are doubtful; see the notes after them.", "values": {"magnetic_order": "antiferromagnetic", "kind_of_order_is_decided_in_this_method": true, "net_moment_μB_per_formula_unit": 0.0, "site_moments_μB": {"Gd1": [7.12, -7.12], "Gd2": [7.14, -7.14]}, "list_of_orders": [{"order": "spins opposed in all of the Gd1–Gd2 pairs at 4.00 Å, none of the Gd1–Gd1 pairs at 4.03 Å, 1/4 of the Gd2–Gd2 pairs at 4.09 Å and all of the Gd1–Gd2 pairs at 4.15 Å", "energy_meV_per_magnetic_atom": -13.5}, {"order": "spins opposed in half of the Gd1–Gd2 pairs at 4.00 Å, none of the Gd1–Gd1 pairs at 4.03 Å, 3/4 of the Gd2–Gd2 pairs at 4.09 Å and half of the Gd1–Gd2 pairs at 4.15 Å", "energy_meV_per_magnetic_atom": -13.0}, {"order": "spins opposed in none of the Gd1–Gd2 pairs at 4.00 Å, all of the Gd1–Gd1 pairs at 4.03 Å, 1/4 of the Gd2–Gd2 pairs at 4.09 Å and all of the Gd1–Gd2 pairs at 4.15 Å", "energy_meV_per_magnetic_atom": -12.6}, {"order": "the ground state's order (spins opposed in half of the Gd1–Gd2 pairs at 4.00 Å, none of the Gd1–Gd1 pairs at 4.03 Å, half of the Gd2–Gd2 pairs at 4.09 Å and half of the Gd1–Gd2 pairs at 4.15 Å)", "energy_meV_per_magnetic_atom": -10.1}, {"order": "parallel spins", "energy_meV_per_magnetic_atom": 0}]}, "structure": {"cell": {"a": 4.087, "b": 8.186, "c": 7.047}, "sites": [["Gd", "2g", 0, 0.2531, 0], ["Gd", "2h", 0.5, 0.2502, 0.4876], ["Zn", "1a", 0, 0, 0.3274], ["Zn", "1b", 0, 0.5, 0.6628], ["Zn", "1c", 0.5, 0, 0.8267], ["Si", "1a", 0, 0, 0.6614], ["Si", "1b", 0, 0.5, 0.3295], ["Si", "1c", 0.5, 0, 0.1595], ["Si", "1d", 0.5, 0.5, 0.1598], ["Si", "1d", 0.5, 0.5, 0.8258]], "relaxed_in": "r²SCAN", "starting_structure": "a guess, made by putting other elements into another crystal's structure, and relaxing or resizing it with learned potentials"}, "ground_state": {"method": "r²SCAN", "program": "dft", "energy_above_hull_meV_per_atom": 0}, "notes_on_the_results": {"notes": ["By their coarse meshes of k-points, the list's energies can be several meV off.", "Spins are opposed in half of the Gd1–Gd2 pairs at 4.00 Å and in none of the Gd1–Gd1 pairs at 4.04 Å. The spins form alternating (101) layers, 3.5 Å apart.", "This is the lowest state found from 34 collinear starts. The list's distances and energies, per Gd, are from rougher runs with fewer k-points, on the structure relaxed from parallel spins. With the two compared states relaxed and with the full k-points, this state lies 8.8 meV per Gd below parallel spins. The order that is lowest in the list ends 0.4 meV per Gd above this one. The list leaves out further states, from −12.4 up."]}}